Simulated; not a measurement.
{"material": "R-3m MgAl₂Se₄(0001) on F-43m AlAs(110)", "family": "junctions of semiconductors and insulators", "design": {"substrate": "AlAs", "film": "MgAl2Se4", "fit": 1}, "method": "One abrupt interface between two stoichiometric slabs in vacuum, at 0 K, with the film strained to the substrate. Indices are on the axes of each space group's standard setting. Each crystal was relaxed beforehand in r²SCAN+rVV10 in VASP. The learned potential PET-MAD ranked its faces and endings, and with D3 chose the arrangement, and but for magnetic metals and some other magnets set the film's thinning and inner displacements and each slab's far face, which DFT holds as they are. r²SCAN+rVV10 in our DFT code (PAW, 480 eV, dipole correction) relaxed up to 6 Å on each side of the interface, and the same atoms of each slab alone, for up to three pairs of endings. The values are those of the pair with the highest work of separation less the cost of its two cuts, which is the potential's less what the bare slabs gain in DFT. Band edges are those of the unstrained bulk crystals in HSE06, plus any spin–orbit shift from r²SCAN in VASP, lined up by the atoms' potentials in each slab's middle, and followed to the interface along any field there.", "check_against_measurements": {"summary": "The valence offsets were compared with published measurements on 103 pairs, whatever face was measured, and the conduction offsets on 40, many of them derived from measured gaps. They were 0.91 and 0.93 eV off (root mean square). Half of the valence offsets were within 0.38 eV, but 19 missed by over 1 eV, and the worst by 3.9 eV. Sorted afterwards, those with a face that is said to be made neutral by a partly filled plane, or with a warning of a field, did no better than predicting no change, and those with a gap of over 6 eV were about 1.2 eV off. The work and the dipole are unchecked. About a fifth of the library was added after this comparison: most of its magnets, ordered alloys and semimetals, every crystal of over 24 atoms, and those with Pr, Nd or a noble gas.", "properties": {"valence offset": {"bar": "missed, with a mean error in a change of 0.92 eV, against a bar of 0.35 and 1.76 for predicting no change", "least_change_taken_as_resolved": "0.95 eV"}, "conduction offset": {"bar": "missed, with a mean error in a change of 0.70 eV, against a bar of 0.35 and 1.42 for predicting no change", "least_change_taken_as_resolved": "0.95 eV"}}}, "known_limit": "Our DFT code often warns that a k-mesh, which is shifted off Γ, lacks the crystal's symmetry. For 107 bulk crystals with that warning, the HSE06 gaps were within 0.1 eV of VASP's. Its effect on the slabs is untested.", "warnings": ["Nothing tests how far the two crystals would react in time, or whether this interface could be grown. Other faces, endings or oxygen contents can give very different values."], "substrate": {"formula": "AlAs", "space_group": "F-43m", "lattice_lengths_A": [5.667, 5.667, 5.667], "face": "(110)", "cells_in_the_ending": 1, "outer_planes_before_relaxing": "AlAs, AlAs at 2.0 Å", "on_the_relaxed_bare_face": "each element's outermost atom lies at a depth of 0.0 Å for As and 0.7 Å for Al", "hse06_gap_eV": 1.98, "r2scan_rvv10_gap_without_spin_orbit_coupling_eV": 1.76, "spin_orbit_coupling_included": true, "bare_ionisation_energy_eV": 5.74, "bare_electron_affinity_eV": 3.76}, "film": {"formula": "MgAl2Se4", "space_group": "R-3m", "lattice_lengths_A": [3.874, 3.874, 38.571], "face": "(0001)", "cells_in_the_ending": 1, "outer_planes_before_relaxing": "Se, Al at 1.1 Å", "on_the_relaxed_bare_face": "each element's outermost atom lies at a depth of 0.0 Å for Se, 1.0 Å for Al and 4.7 Å for Mg", "note": "The lattice lengths are the unstrained crystal's, and the bare levels the strained film's.", "hse06_gap_eV": 1.96, "r2scan_rvv10_gap_without_spin_orbit_coupling_eV": 1.75, "spin_orbit_coupling_included": true, "bare_ionisation_energy_eV": 5.48, "bare_electron_affinity_eV": 3.52}, "fit": "10 cells of MgAl₂Se₄(0001) on 6 of AlAs(110), with [10-10] along [1-1-2], in 136.3 Å² and 248 atoms; the film is strained by +3.4% and +1.4% in the plane and −1.1% along its normal", "values": {"valence_offset_eV": 0.2, "conduction_offset_eV": 0.18, "work_of_separation_J_per_m2": 0.17, "shortest_distance_across_A": 3.58, "interface_dipole_eV": -0.06, "alignment": "staggered (type II), with the lower conduction edge in AlAs and the higher valence edge in MgAl₂Se₄"}, "standard_errors": {}, "definitions": {"valence_offset_eV": "The film's valence edge less the substrate's.", "conduction_offset_eV": "The film's conduction edge less the substrate's.", "work_of_separation_J_per_m2": "The energy to part the interface into two relaxed slabs, with the film still strained.", "shortest_distance_across_A": "The shortest distance between an atom of the substrate and one of the film.", "interface_dipole_eV": "How far joining raises the film's levels against the substrate's, from where a common vacuum level puts them."}, "search": ["the learned potential PET-MAD, with D3's dispersion, relaxed 32 placings, and has a work of separation of 0.16 J/m² for this one", "AlAs ends, before relaxing and in one cell of its face, in AlAs, AlAs at 2.0 Å", "MgAl₂Se₄ ends, before relaxing and in one cell of its face, in Se, Al at 1.1 Å"], "other_endings": [], "bonding": "shortest distance across 3.58 Å (Se–As, the film's atom first); contacts within 1.17 times their covalent radii and 0.7 Å of both atoms' shortest: none", "structure": {"cell_A": [[4.007, 5.667, 0.0], [-16.029, 11.334, 0.0], [0.0, 0.0, 56.0]], "symbols": "Al As Al As Al As Al As Al As Al As Al As Al As Al As Al As Al As Al As Al As Al As Al As Al As Al As Al As Al As Al As Al As Al As Al As Al As Al As Al As Al As Al As Al As Al As Al As Al As Al As Al As Al As Al As Al As Al As Al As Al As Al As Al As Al As Al As Al As Al As Al As Al As Al As Al As Al As Al As Al As Al As Se Al Se Mg Se Al Se Se Al Se Mg Se Al Se Se Al Se Mg Se Al Se Se Al Se Mg Se Al Se Se Al Se Mg Se Al Se Se Al Se Mg Se Al Se Se Al Se Mg Se Al Se Se Al Se Mg Se Al Se Se Al Se Mg Se Al Se Se Al Se Mg Se Al Se Se Al Se Mg Se Al Se Se Al Se Mg Se Al Se Se Al Se Mg Se Al Se Se Al Se Mg Se Al Se Se Al Se Mg Se Al Se Se Al Se Mg Se Al Se Se Al Se Mg Se Al Se Se Al Se Mg Se Al Se Se Al Se Mg Se Al Se Se Al Se Mg Se Al Se", "substrate_atoms": 108, "positions_from_the_learned_potential_A": [[-12.03, 10.91, 7.68], [-10.02, 15.41, 7.0], [-10.02, 14.18, 9.12], [-12.02, 12.76, 9.23], [-12.02, 11.32, 11.24], [-10.02, 15.56, 11.2], [-10.02, 14.17, 13.22], [-12.02, 12.75, 13.22], [-12.02, 11.33, 15.22], [-14.03, 9.92, 15.22], [-10.02, 14.17, 17.23], [-12.02, 12.75, 17.23], [-12.02, 11.32, 19.21], [-10.02, 15.56, 19.25], [-10.01, 14.19, 21.32], [-12.02, 12.76, 21.22], [-12.02, 10.91, 22.76], [-10.01, 15.41, 23.45], [-4.01, 10.91, 7.68], [-6.01, 9.75, 7.0], [-6.01, 8.52, 9.12], [-8.02, 7.09, 9.23], [-4.01, 11.32, 11.24], [-6.01, 9.89, 11.2], [-6.01, 8.5, 13.22], [-8.01, 7.08, 13.22], [-8.01, 5.67, 15.22], [-6.01, 9.92, 15.22], [-6.01, 8.5, 17.23], [-8.01, 7.08, 17.23], [-4.01, 11.32, 19.21], [-6.01, 9.89, 19.25], [-6.02, 8.51, 21.32], [-8.03, 7.09, 21.21], [-4.03, 10.9, 22.76], [-6.02, 9.73, 23.45], [-8.02, 10.91, 7.68], [-10.02, 9.75, 7.0], [-10.02, 8.52, 9.12], [-8.02, 12.76, 9.23], [-8.01, 11.32, 11.24], [-10.02, 9.89, 11.2], [-10.02, 8.5, 13.22], [-8.01, 12.75, 13.22], [-8.01, 11.33, 15.22], [-10.02, 9.92, 15.22], [-10.02, 8.5, 17.23], [-8.01, 12.75, 17.23], [-8.02, 11.32, 19.21], [-10.02, 9.89, 19.25], [-10.03, 8.52, 21.32], [-8.02, 12.75, 21.22], [-8.02, 10.89, 22.77], [-10.03, 9.74, 23.45], [-4.01, 5.24, 7.68], [-2.01, 9.75, 7.0], [-2.0, 8.52, 9.12], [-4.01, 7.09, 9.23], [-4.01, 5.65, 11.24], [-2.0, 9.89, 11.2], [-2.0, 8.5, 13.22], [-4.01, 7.08, 13.22], [-4.01, 5.67, 15.22], [-6.01, 4.25, 15.22], [-2.0, 8.5, 17.23], [-4.01, 7.08, 17.23], [-4.01, 5.65, 19.21], [-2.01, 9.89, 19.25], [-2.01, 8.52, 21.32], [-4.01, 7.09, 21.21], [-4.01, 5.23, 22.74], [-2.01, 9.76, 23.42], [-12.03, 16.57, 7.68], [2.0, 4.08, 7.0], [2.0, 2.85, 9.12], [-0.0, 1.43, 9.23], [-12.02, 16.99, 11.24], [2.0, 4.22, 11.2], [2.0, 2.83, 13.22], [0.0, 1.42, 13.22], [0.0, 0.0, 15.22], [2.0, 4.25, 15.22], [2.0, 2.83, 17.23], [0.0, 1.42, 17.23], [-12.02, 16.99, 19.21], [2.0, 4.23, 19.26], [2.01, 2.85, 21.33], [0.01, 1.42, 21.21], [-12.01, 16.58, 22.77], [2.01, 4.09, 23.46], [-0.0, 5.24, 7.68], [-2.01, 4.08, 7.0], [-2.0, 2.85, 9.12], [-0.0, 7.09, 9.23], [0.0, 5.65, 11.24], [-2.0, 4.22, 11.2], [-2.0, 2.83, 13.22], [-0.0, 7.08, 13.22], [-0.0, 5.67, 15.22], [-2.0, 4.25, 15.22], [-2.0, 2.83, 17.23], [0.0, 7.08, 17.23], [-0.0, 5.65, 19.21], [-2.0, 4.23, 19.24], [-2.0, 2.84, 21.29], [-0.01, 7.09, 21.21], [-0.0, 5.23, 22.76], [-2.01, 4.05, 23.41], [-9.99, 7.26, 49.0], [-7.72, 7.07, 47.98], [-7.68, 7.13, 45.69], [-9.96, 7.31, 44.29], [-8.64, 9.19, 42.88], [-5.01, 10.91, 40.59], [-9.95, 7.33, 39.58], [-8.64, 9.18, 36.28], [-9.97, 7.3, 35.27], [-9.95, 7.32, 32.98], [-5.02, 10.9, 31.57], [-7.69, 7.11, 30.18], [-7.64, 7.16, 27.89], [-4.96, 10.95, 26.87], [-13.2, 9.52, 49.0], [-10.92, 9.34, 47.98], [-10.89, 9.4, 45.69], [-13.17, 9.58, 44.29], [-11.84, 11.45, 42.88], [-8.22, 13.18, 40.59], [-13.15, 9.6, 39.58], [-11.85, 11.45, 36.28], [-13.18, 9.57, 35.27], [-13.16, 9.59, 32.98], [-8.23, 13.17, 31.57], [-10.91, 9.38, 30.14], [-10.86, 9.41, 27.84], [-8.19, 13.19, 26.83], [-9.59, 11.22, 49.0], [-7.32, 11.04, 47.98], [-7.28, 11.1, 45.69], [-9.56, 11.28, 44.29], [-8.24, 13.15, 42.88], [-8.62, 9.21, 40.59], [-9.55, 11.3, 39.58], [-8.24, 13.15, 36.28], [-9.57, 11.27, 35.27], [-9.55, 11.29, 32.98], [-8.63, 9.2, 31.57], [-7.29, 11.08, 30.17], [-7.25, 11.12, 27.87], [-8.57, 9.23, 26.87], [-0.38, 0.46, 49.0], [-14.13, 11.61, 47.98], [-14.1, 11.66, 45.69], [-0.35, 0.51, 44.29], [0.98, 2.39, 42.88], [-11.42, 15.44, 40.59], [-0.33, 0.53, 39.58], [0.98, 2.38, 36.28], [-0.35, 0.5, 35.27], [-0.34, 0.52, 32.98], [-11.43, 15.43, 31.57], [-14.11, 11.64, 30.17], [-14.1, 11.67, 27.87], [-11.43, 15.46, 26.87], [-12.8, 13.49, 49.0], [-10.52, 13.31, 47.98], [-10.49, 13.36, 45.69], [-12.77, 13.54, 44.29], [-11.44, 15.42, 42.88], [-11.82, 11.48, 40.59], [-12.75, 13.56, 39.58], [-11.45, 15.42, 36.28], [-12.77, 13.53, 35.27], [-12.76, 13.56, 32.98], [-11.83, 11.47, 31.57], [-10.5, 13.34, 30.15], [-10.47, 13.38, 27.86], [-11.81, 11.5, 26.84], [-3.58, 2.72, 49.0], [-1.3, 2.54, 47.98], [-1.27, 2.6, 45.69], [-3.55, 2.78, 44.29], [-2.22, 4.65, 42.88], [1.4, 6.38, 40.59], [-3.54, 2.8, 39.58], [-2.23, 4.65, 36.28], [-3.56, 2.77, 35.27], [-3.54, 2.79, 32.98], [1.39, 6.37, 31.57], [-1.29, 2.57, 30.17], [-1.27, 2.6, 27.88], [1.4, 6.4, 26.86], [0.02, 4.42, 49.0], [2.3, 4.24, 47.98], [2.33, 4.3, 45.69], [0.06, 4.48, 44.29], [1.38, 6.35, 42.88], [1.0, 2.41, 40.59], [0.07, 4.5, 39.58], [1.38, 6.35, 36.28], [0.05, 4.47, 35.27], [0.06, 4.49, 32.98], [0.99, 2.4, 31.57], [2.31, 4.27, 30.16], [2.33, 4.3, 27.87], [1.0, 2.41, 26.85], [-6.79, 4.99, 49.0], [-4.51, 4.81, 47.98], [-4.48, 4.86, 45.69], [-6.76, 5.04, 44.29], [-5.43, 6.92, 42.88], [-1.81, 8.64, 40.59], [-6.74, 5.06, 39.58], [-5.44, 6.92, 36.28], [-6.76, 5.03, 35.27], [-6.75, 5.05, 32.98], [-1.81, 8.63, 31.57], [-4.5, 4.85, 30.19], [-4.46, 4.88, 27.9], [-1.77, 8.65, 26.9], [-3.18, 6.69, 49.0], [-0.9, 6.51, 47.98], [-0.87, 6.56, 45.69], [-3.15, 6.74, 44.29], [-1.82, 8.62, 42.88], [-2.21, 4.68, 40.59], [-3.14, 6.76, 39.58], [-1.83, 8.62, 36.28], [-3.16, 6.73, 35.27], [-3.14, 6.75, 32.98], [-2.22, 4.67, 31.57], [-0.88, 6.54, 30.2], [-0.86, 6.58, 27.92], [-2.19, 4.72, 26.92], [-6.39, 8.96, 49.0], [-4.11, 8.77, 47.98], [-4.08, 8.83, 45.69], [-6.36, 9.01, 44.29], [-5.03, 10.89, 42.88], [-5.41, 6.94, 40.59], [-6.34, 9.03, 39.58], [-5.03, 10.88, 36.28], [-6.36, 9.0, 35.27], [-6.35, 9.02, 32.98], [-5.42, 6.93, 31.57], [-4.1, 8.81, 30.17], [-4.04, 8.85, 27.87], [-5.37, 6.96, 26.85]], "relaxed_positions_A": [[-12.03, 10.91, 7.68], [-10.02, 15.41, 7.0], [-10.02, 14.18, 9.12], [-12.02, 12.76, 9.23], [-12.02, 11.32, 11.24], [-10.02, 15.56, 11.2], [-10.02, 14.17, 13.22], [-12.02, 12.75, 13.22], [-12.02, 11.33, 15.22], [-14.03, 9.92, 15.22], [-10.02, 14.17, 17.23], [-12.02, 12.75, 17.23], [-12.02, 11.33, 19.22], [-10.02, 15.56, 19.25], [-10.01, 14.19, 21.32], [-12.02, 12.77, 21.22], [-12.02, 10.93, 22.79], [-10.01, 15.42, 23.45], [-4.01, 10.91, 7.68], [-6.01, 9.75, 7.0], [-6.01, 8.52, 9.12], [-8.02, 7.09, 9.23], [-4.01, 11.32, 11.24], [-6.01, 9.89, 11.2], [-6.01, 8.5, 13.22], [-8.01, 7.08, 13.22], [-8.01, 5.67, 15.22], [-6.01, 9.92, 15.22], [-6.01, 8.5, 17.23], [-8.01, 7.08, 17.23], [-4.01, 11.32, 19.21], [-6.02, 9.89, 19.25], [-6.03, 8.51, 21.32], [-8.03, 7.09, 21.22], [-4.03, 10.92, 22.78], [-6.02, 9.73, 23.45], [-8.02, 10.91, 7.68], [-10.02, 9.75, 7.0], [-10.02, 8.52, 9.12], [-8.02, 12.76, 9.23], [-8.01, 11.32, 11.24], [-10.02, 9.89, 11.2], [-10.02, 8.5, 13.22], [-8.01, 12.75, 13.22], [-8.01, 11.33, 15.22], [-10.02, 9.92, 15.22], [-10.02, 8.5, 17.23], [-8.01, 12.75, 17.23], [-8.02, 11.32, 19.21], [-10.02, 9.89, 19.25], [-10.03, 8.52, 21.32], [-8.02, 12.76, 21.22], [-8.02, 10.92, 22.79], [-10.03, 9.74, 23.45], [-4.01, 5.24, 7.68], [-2.01, 9.75, 7.0], [-2.0, 8.52, 9.12], [-4.01, 7.09, 9.23], [-4.01, 5.65, 11.24], [-2.0, 9.89, 11.2], [-2.0, 8.5, 13.22], [-4.01, 7.08, 13.22], [-4.01, 5.67, 15.22], [-6.01, 4.25, 15.22], [-2.0, 8.5, 17.23], [-4.01, 7.08, 17.23], [-4.01, 5.66, 19.21], [-2.01, 9.9, 19.25], [-2.01, 8.52, 21.31], [-4.01, 7.1, 21.22], [-4.01, 5.25, 22.77], [-2.01, 9.76, 23.43], [-12.03, 16.57, 7.68], [2.0, 4.08, 7.0], [2.0, 2.85, 9.12], [-0.0, 1.43, 9.23], [-12.02, 16.99, 11.24], [2.0, 4.22, 11.2], [2.0, 2.83, 13.22], [0.0, 1.42, 13.22], [0.0, 0.0, 15.22], [2.0, 4.25, 15.22], [2.0, 2.83, 17.23], [0.0, 1.42, 17.23], [-12.02, 16.99, 19.21], [2.0, 4.23, 19.25], [2.01, 2.86, 21.33], [0.01, 1.43, 21.22], [-12.01, 16.59, 22.79], [2.01, 4.09, 23.45], [-0.0, 5.24, 7.68], [-2.01, 4.08, 7.0], [-2.0, 2.85, 9.12], [-0.0, 7.09, 9.23], [0.0, 5.65, 11.24], [-2.0, 4.22, 11.2], [-2.0, 2.83, 13.22], [0.0, 7.08, 13.22], [0.0, 5.67, 15.22], [-2.0, 4.25, 15.22], [-2.0, 2.83, 17.23], [0.0, 7.08, 17.23], [0.0, 5.66, 19.21], [-2.01, 4.23, 19.24], [-2.0, 2.84, 21.29], [-0.0, 7.1, 21.22], [0.0, 5.25, 22.78], [-2.0, 4.06, 23.42], [-9.99, 7.25, 49.01], [-7.71, 7.07, 47.99], [-7.68, 7.13, 45.7], [-9.96, 7.31, 44.3], [-8.63, 9.18, 42.89], [-5.01, 10.91, 40.6], [-9.95, 7.33, 39.59], [-8.64, 9.18, 36.29], [-9.97, 7.3, 35.28], [-9.95, 7.32, 32.99], [-5.02, 10.9, 31.58], [-7.69, 7.11, 30.18], [-7.64, 7.16, 27.9], [-4.96, 10.95, 26.88], [-13.2, 9.52, 49.01], [-10.92, 9.34, 47.99], [-10.89, 9.39, 45.7], [-13.17, 9.57, 44.3], [-11.84, 11.45, 42.89], [-8.21, 13.17, 40.6], [-13.15, 9.59, 39.59], [-11.84, 11.45, 36.29], [-13.17, 9.56, 35.28], [-13.16, 9.58, 32.99], [-8.22, 13.16, 31.58], [-10.9, 9.37, 30.15], [-10.86, 9.41, 27.85], [-8.19, 13.19, 26.83], [-9.59, 11.22, 49.01], [-7.31, 11.04, 47.99], [-7.28, 11.09, 45.7], [-9.56, 11.27, 44.3], [-8.23, 13.15, 42.89], [-8.62, 9.21, 40.6], [-9.54, 11.29, 39.59], [-8.24, 13.15, 36.29], [-9.57, 11.26, 35.28], [-9.55, 11.28, 32.99], [-8.62, 9.2, 31.58], [-7.29, 11.08, 30.17], [-7.25, 11.12, 27.88], [-8.57, 9.23, 26.87], [-0.37, 0.45, 49.01], [-14.13, 11.6, 47.99], [-14.09, 11.66, 45.7], [-0.34, 0.51, 44.3], [0.98, 2.38, 42.89], [-11.42, 15.44, 40.6], [-0.33, 0.53, 39.59], [0.98, 2.38, 36.29], [-0.35, 0.5, 35.28], [-0.33, 0.52, 32.99], [-11.43, 15.43, 31.58], [-14.11, 11.64, 30.17], [-14.1, 11.67, 27.88], [-11.43, 15.46, 26.88], [-12.8, 13.49, 49.01], [-10.52, 13.3, 47.99], [-10.49, 13.36, 45.7], [-12.76, 13.54, 44.3], [-11.44, 15.42, 42.89], [-11.82, 11.47, 40.6], [-12.75, 13.56, 39.59], [-11.44, 15.41, 36.29], [-12.77, 13.53, 35.28], [-12.76, 13.55, 32.99], [-11.83, 11.46, 31.58], [-10.5, 13.34, 30.16], [-10.47, 13.38, 27.87], [-11.82, 11.5, 26.84], [-3.58, 2.72, 49.01], [-1.3, 2.54, 47.99], [-1.27, 2.59, 45.7], [-3.55, 2.77, 44.3], [-2.22, 4.65, 42.89], [1.4, 6.37, 40.6], [-3.53, 2.79, 39.59], [-2.23, 4.64, 36.29], [-3.55, 2.76, 35.28], [-3.54, 2.78, 32.99], [1.39, 6.36, 31.58], [-1.29, 2.57, 30.18], [-1.27, 2.6, 27.89], [1.4, 6.39, 26.87], [0.03, 4.42, 49.01], [2.3, 4.24, 47.99], [2.34, 4.29, 45.7], [0.06, 4.47, 44.3], [1.38, 6.35, 42.89], [1.0, 2.41, 40.6], [0.07, 4.49, 39.59], [1.38, 6.34, 36.29], [0.05, 4.46, 35.28], [0.07, 4.48, 32.99], [0.99, 2.39, 31.58], [2.31, 4.27, 30.17], [2.33, 4.3, 27.88], [0.99, 2.41, 26.86], [-6.78, 4.99, 49.01], [-4.51, 4.8, 47.99], [-4.47, 4.86, 45.7], [-6.75, 5.04, 44.3], [-5.43, 6.92, 42.89], [-1.8, 8.64, 40.6], [-6.74, 5.06, 39.59], [-5.43, 6.91, 36.29], [-6.76, 5.03, 35.28], [-6.74, 5.05, 32.99], [-1.81, 8.63, 31.58], [-4.5, 4.84, 30.2], [-4.46, 4.89, 27.91], [-1.77, 8.65, 26.91], [-3.18, 6.69, 49.01], [-0.9, 6.5, 47.99], [-0.87, 6.56, 45.7], [-3.15, 6.74, 44.3], [-1.82, 8.62, 42.89], [-2.2, 4.67, 40.6], [-3.13, 6.76, 39.59], [-1.83, 8.61, 36.29], [-3.15, 6.73, 35.28], [-3.14, 6.75, 32.99], [-2.21, 4.66, 31.58], [-0.88, 6.54, 30.21], [-0.85, 6.58, 27.93], [-2.19, 4.71, 26.93], [-6.38, 8.95, 49.01], [-4.11, 8.77, 47.99], [-4.07, 8.83, 45.7], [-6.35, 9.01, 44.3], [-5.03, 10.88, 42.89], [-5.41, 6.94, 40.6], [-6.34, 9.03, 39.59], [-5.03, 10.88, 36.29], [-6.36, 9.0, 35.28], [-6.34, 9.02, 32.99], [-5.42, 6.93, 31.58], [-4.09, 8.81, 30.17], [-4.05, 8.85, 27.88], [-5.38, 6.96, 26.86]], "largest_force_eV_per_A": 0.018}, "run_times": ["structure search with the learned potential PET-MAD and D3 (248 atoms): 431 s on 16 vCPUs (AMD EPYC).", "r²SCAN+rVV10 potentials and edges of a bulk crystal in our DFT code, 2 runs (2 to 7 atoms): 4 to 10 s each on 16 vCPUs (AMD EPYC).", "HSE06 band edges of a bulk crystal in our DFT code, 2 runs (2 to 7 atoms): 6 to 10 s each on 16 vCPUs (AMD EPYC).", "r²SCAN+rVV10 relaxation of a slab in our DFT code, 3 runs (108 to 248 atoms): 138 to 1,009 s each on 16 vCPUs (Intel Xeon).", "r²SCAN+rVV10 single point of a slab in our DFT code, 3 runs (108 to 248 atoms): 120 to 459 s each on 16 vCPUs (AMD EPYC, Intel Xeon)."]}